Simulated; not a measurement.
{"material": "Pm-3m TiRe(111) on Pnma Sn₂S₃(001)", "family": "metals on semiconductors and insulators", "design": {"substrate": "Sn2S3", "film": "TiRe", "fit": 1}, "method": "One abrupt interface between two stoichiometric slabs in vacuum, at 0 K, with the film strained to the substrate. Indices are on the axes of each space group's standard setting. Each crystal was relaxed beforehand in r²SCAN+rVV10 in VASP. The learned potential PET-MAD ranked its faces and endings, and with D3 chose the arrangement, and but for magnetic metals and some other magnets set the film's thinning and inner displacements and each slab's far face, which DFT holds as they are. r²SCAN+rVV10 in our DFT code (PAW, 480 eV, dipole correction) relaxed up to 6 Å on each side of the interface, and the same atoms of each slab alone, for up to three pairs of endings. The values are those of the pair with the highest work of separation less the cost of its two cuts, which is the potential's less what the bare slabs gain in DFT. Band edges are those of the unstrained bulk crystals in HSE06, plus any spin–orbit shift from r²SCAN in VASP, lined up by the atoms' potentials in each slab's middle, and followed to the interface along any field there.", "check_against_measurements": {"summary": "The barriers were compared with published measurements on 249 pairs, whatever face was measured and with a pair's two barriers related by its measured gap, and were 0.45 eV off for electrons and 0.53 for holes (root mean square), with the largest misses on wide gaps. Their differences between two substrates under one metal beat predicting none, though for electrons only narrowly without the gaps of over 5 eV, but those between two metals on one substrate didn't: they were 0.44 eV off against 0.38, though 70% of those measured at 0.2 eV or more had the right sign. The works were compared with those of 62 pairs, mostly from liquid drops on ceramics or glass and then raised by 28% (the median by which the solid metals' calculated surface energies exceed their liquids' measured surface tensions), and were 0.76 J/m² too high on average, most of all on nitrides, SiC and diamond, and their differences were worse than predicting none (1.04 against 0.54 J/m²). The dipole is unchecked. Where two metals' barriers were calculated to differ by 0.65 eV or more, the measured difference was typically a third of that, so a ranking of metals is the calculation's, and may not hold in real contacts. The 25 electron barriers that were calculated at 0.6 eV or less, with 1.5 eV or more for holes, were 0.5 eV too low on average. About a fifth of the library was added after this comparison: most of its magnets, ordered alloys and semimetals, every crystal of over 24 atoms, and those with Pr, Nd or a noble gas. Eleven electron barriers with those metals, seven of them Cr's, were then 0.77 eV off, or 0.43 without Cr on BN, which was 2.2 eV too low. Three more were stopped unfinished.", "properties": {"electron barrier": {"bar": "missed, with an error in a change of substrate of 0.63 eV, against a bar of 0.40 and 1.31 for predicting no change", "least_change_taken_as_resolved": "0.65 eV"}, "hole barrier": {"bar": "missed, with an error in a change of substrate of 0.80 eV, against a bar of 0.40 and 1.71 for predicting no change", "least_change_taken_as_resolved": "0.8 eV"}}, "failed": {"a barrier's change between two metals on one substrate": "an error of 0.44 eV, against a bar of 0.40 and 0.38 for predicting no change", "work of separation": "an error in a change of 1.04 J/m², against a bar of 0.45 and 0.54 for predicting no change"}}, "known_limit": "Against measurements of liquid metals on crystals with a gap, this method's works of separation did worse than predicting no change. They are those of ideal, clean faces, and can be many times the measured ones, above all on diamond, SiC and nitrides.", "warnings": ["Nothing tests how far the two crystals would react in time, or whether this interface could be grown. Other faces, endings or oxygen contents can give very different values."], "caution": "Some of these results are doubtful; see the notes after them.", "substrate": {"formula": "Sn2S3", "space_group": "Pnma", "lattice_lengths_A": [8.954, 3.755, 14.103], "face": "(001)", "cells_in_the_ending": 1, "outer_planes_before_relaxing": "S, Sn at 0.6 Å, S at 1.5 Å, Sn at 2.3 Å", "on_the_relaxed_bare_face": "each element's outermost atom lies at a depth of 0.0 Å for S and 0.7 Å for Sn", "hse06_gap_eV": 1.22, "r2scan_rvv10_gap_without_spin_orbit_coupling_eV": 0.81, "spin_orbit_coupling_included": true, "bare_ionisation_energy_eV": 5.61, "bare_electron_affinity_eV": 4.39}, "film": {"formula": "TiRe", "space_group": "Pm-3m", "lattice_lengths_A": [3.097, 3.097, 3.097], "face": "(111)", "cells_in_the_ending": 1, "outer_planes_before_relaxing": "Re, Ti at 0.9 Å, Re at 1.8 Å, Ti at 2.7 Å", "on_the_relaxed_bare_face": "each element's outermost atom lies at a depth of 0.0 Å for Re and 0.6 Å for Ti", "note": "The lattice lengths are the unstrained crystal's, and the bare levels the strained film's.", "bare_work_function_eV": 4.48}, "fit": "4 cells of TiRe(111) on 2 of Sn₂S₃(001), with [1-21] along [010], in 67.3 Å² and 136 atoms; the film is strained by +2.2% and −1.0% in the plane and −0.4% along its normal", "values": {"electron_barrier_eV": 0.38, "hole_barrier_eV": 0.84, "work_of_separation_J_per_m2": 3.05, "shortest_distance_across_A": 2.29, "interface_dipole_eV": -0.29}, "standard_errors": {"work_of_separation_J_per_m2": 0.21, "electron_barrier_eV": 0.03, "hole_barrier_eV": 0.03, "interface_dipole_eV": 0.32, "shortest_distance_across_A": 0.04}, "definitions": {"electron_barrier_eV": "The substrate's conduction edge less the Fermi level.", "hole_barrier_eV": "The Fermi level less the substrate's valence edge.", "work_of_separation_J_per_m2": "The energy to part the interface into two relaxed slabs, with the film still strained.", "shortest_distance_across_A": "The shortest distance between an atom of the substrate and one of the film.", "interface_dipole_eV": "How far joining raises the film's levels against the substrate's, from where a common vacuum level puts them.", "standard_errors": "Rough allowances for tied endings, a field in a slab, charge in r²SCAN's bands or a semimetal's gap on the k-mesh. They aren't statistical, and leave out the method's own error."}, "search": ["the learned potential PET-MAD, with D3's dispersion, relaxed 32 placings of 2 pairs of endings, and has a work of separation of 3.23 J/m² for this one", "Sn₂S₃ ends, before relaxing and in one cell of its face, in S, Sn at 0.6 Å, S at 1.5 Å, Sn at 2.3 Å", "TiRe ends, before relaxing and in one cell of its face, in Re, Ti at 0.9 Å, Re at 1.8 Å, Ti at 2.7 Å"], "other_endings": ["in the same DFT with TiRe ending in Ti, Re at 0.9 Å, Ti at 1.8 Å, Re at 2.7 Å, which ranks 0.49 J/m² behind: electron barrier 0.32 eV, hole barrier 0.90 eV, dipole −0.94 eV and work of separation 2.62 J/m², with a bare work function of 3.77 eV for TiRe and Ti–S nearest across (its joined cell's furthest atom, of S, moved 2.53 Å; less sure, for a rearranged joined cell and the start of a reaction or of mixing)", "another pair of endings ties with the first, in this ranking or in the potential's alone, so its values could have come first"], "bonding": "shortest distance across 2.29 Å (Ti–S, the film's atom first); contacts within 1.17 times their covalent radii and 0.7 Å of both atoms' shortest: Ti–S 10.4 per nm² at 2.29–3.05 Å, Re–S 20.8 per nm² at 2.30–2.80 Å, Re–Sn 7.4 per nm² at 2.66–3.23 Å, Ti–Sn 3.0 per nm² at 2.86–3.25 Å", "structure": {"cell_A": [[7.51, 0.0, 0.0], [0.0, 8.954, 0.0], [0.0, 0.0, 53.76]], "symbols": "S Sn S Sn S S Sn S Sn S S Sn S Sn S S Sn S Sn S S Sn S Sn S S Sn S Sn S S Sn S Sn S S Sn S Sn S S Sn S Sn S S Sn S Sn S S Sn S Sn S S Sn S Sn S S Sn S Sn S S Sn S Sn S S Sn S Sn S S Sn S Sn S Ti Re Ti Re Ti Re Ti Re Ti Re Ti Re Ti Re Ti Re Ti Re Ti Re Ti Re Ti Re Ti Re Ti Re Ti Re Ti Re Ti Re Ti Re Ti Re Ti Re Ti Re Ti Re Ti Re Ti Re Ti Re Ti Re Ti Re Ti Re", "substrate_atoms": 80, "positions_from_the_learned_potential_A": [[2.81, 7.04, 7.16], [0.94, 8.74, 7.88], [0.93, 4.22, 8.63], [2.81, 5.85, 9.37], [2.81, 1.44, 10.15], [0.94, 7.45, 10.17], [0.94, 3.03, 10.9], [2.82, 4.66, 11.66], [2.82, 0.17, 12.54], [0.94, 1.92, 13.16], [0.94, 6.39, 14.23], [2.82, 4.65, 14.85], [2.82, 0.18, 15.72], [0.94, 7.49, 16.49], [0.94, 3.02, 17.16], [2.82, 5.93, 17.27], [2.82, 1.46, 17.95], [0.94, 8.78, 18.72], [0.94, 4.31, 19.59], [2.82, 2.56, 20.21], [2.82, 7.04, 21.28], [0.94, 8.78, 21.9], [0.94, 4.3, 22.77], [2.82, 5.94, 23.54], [2.82, 1.45, 24.22], [0.94, 7.5, 24.33], [0.94, 3.01, 25.0], [2.82, 4.65, 25.77], [2.82, 0.17, 26.64], [0.94, 1.92, 27.26], [0.94, 6.39, 28.33], [2.82, 4.65, 28.95], [2.83, 0.34, 29.81], [0.94, 7.68, 30.52], [0.96, 2.89, 31.38], [2.9, 5.73, 31.32], [2.74, 1.31, 32.23], [1.11, 7.89, 34.63], [1.16, 4.91, 32.94], [4.77, 1.46, 34.68], [6.57, 7.04, 7.16], [4.69, 8.74, 7.88], [4.69, 4.22, 8.63], [6.57, 5.85, 9.37], [6.57, 1.44, 10.15], [4.69, 7.45, 10.17], [4.69, 3.03, 10.9], [6.57, 4.66, 11.66], [6.57, 0.17, 12.54], [4.69, 1.92, 13.16], [4.69, 6.39, 14.23], [6.57, 4.65, 14.85], [6.57, 0.18, 15.72], [4.69, 7.49, 16.49], [4.69, 3.02, 17.16], [6.57, 5.93, 17.27], [6.57, 1.46, 17.95], [4.69, 8.78, 18.72], [4.69, 4.31, 19.59], [6.57, 2.56, 20.21], [6.57, 7.04, 21.28], [4.69, 8.78, 21.9], [4.69, 4.3, 22.77], [6.57, 5.94, 23.54], [6.57, 1.45, 24.22], [4.69, 7.5, 24.33], [4.69, 3.01, 25.0], [6.57, 4.65, 25.77], [6.57, 0.17, 26.64], [4.69, 1.92, 27.26], [4.69, 6.39, 28.33], [6.57, 4.65, 28.95], [6.6, 0.37, 29.61], [4.74, 7.68, 30.52], [4.63, 2.78, 31.48], [6.59, 5.77, 31.77], [6.59, 1.2, 32.09], [4.38, 7.19, 33.9], [4.83, 4.6, 33.42], [0.86, 2.64, 34.64], [0.01, 1.03, 46.6], [6.26, 3.27, 45.72], [5.0, 1.03, 44.93], [7.5, 1.03, 44.08], [6.25, 3.27, 43.15], [5.0, 1.03, 42.26], [7.5, 1.03, 41.39], [6.25, 3.26, 40.5], [5.0, 1.03, 39.64], [7.49, 1.0, 38.72], [6.24, 3.26, 37.84], [4.96, 1.01, 36.92], [7.43, 0.88, 36.12], [6.23, 3.22, 35.3], [0.01, 5.5, 46.6], [6.26, 7.74, 45.72], [5.0, 5.51, 44.93], [7.5, 5.51, 44.08], [6.25, 7.75, 43.15], [5.0, 5.5, 42.26], [7.5, 5.5, 41.39], [6.25, 7.74, 40.5], [5.0, 5.49, 39.6], [0.02, 5.5, 38.69], [6.26, 7.7, 37.85], [5.03, 5.5, 36.9], [0.0, 5.53, 35.98], [6.29, 7.66, 35.2], [3.77, 3.27, 46.6], [2.5, 5.5, 45.72], [1.25, 3.27, 44.93], [3.74, 3.27, 44.08], [2.49, 5.51, 43.15], [1.24, 3.27, 42.26], [3.75, 3.26, 41.39], [2.49, 5.5, 40.5], [1.24, 3.27, 39.62], [3.73, 3.27, 38.69], [2.51, 5.52, 37.82], [1.26, 3.27, 36.85], [3.69, 3.41, 35.98], [2.63, 5.69, 35.15], [3.77, 7.74, 46.6], [2.5, 1.03, 45.72], [1.25, 7.75, 44.93], [3.74, 7.75, 44.08], [2.49, 1.03, 43.15], [1.24, 7.74, 42.26], [3.75, 7.74, 41.39], [2.49, 1.03, 40.5], [1.24, 7.74, 39.65], [3.75, 7.76, 38.74], [2.48, 1.05, 37.86], [1.28, 7.75, 36.95], [3.75, 7.75, 36.12], [2.46, 1.0, 35.12]], "relaxed_positions_A": [[2.81, 7.04, 7.16], [0.94, 8.74, 7.88], [0.93, 4.22, 8.63], [2.81, 5.85, 9.37], [2.81, 1.44, 10.15], [0.94, 7.45, 10.17], [0.94, 3.03, 10.9], [2.82, 4.66, 11.66], [2.82, 0.17, 12.54], [0.94, 1.92, 13.16], [0.94, 6.39, 14.23], [2.82, 4.65, 14.85], [2.82, 0.18, 15.72], [0.94, 7.49, 16.49], [0.94, 3.02, 17.16], [2.82, 5.93, 17.27], [2.82, 1.46, 17.95], [0.94, 8.78, 18.72], [0.94, 4.31, 19.59], [2.82, 2.56, 20.21], [2.82, 7.04, 21.28], [0.94, 8.78, 21.9], [0.94, 4.3, 22.77], [2.82, 5.94, 23.54], [2.82, 1.45, 24.22], [0.94, 7.5, 24.33], [0.94, 3.01, 25.0], [2.82, 4.65, 25.77], [2.82, 0.17, 26.64], [0.94, 1.92, 27.26], [0.94, 6.39, 28.33], [2.82, 4.65, 28.95], [2.89, 0.14, 30.03], [0.87, 7.54, 30.64], [1.08, 2.82, 31.5], [2.85, 5.74, 31.33], [2.9, 1.19, 32.36], [1.05, 7.55, 34.82], [1.59, 4.64, 33.17], [5.17, 0.71, 34.9], [6.57, 7.04, 7.16], [4.69, 8.74, 7.88], [4.69, 4.22, 8.63], [6.57, 5.85, 9.37], [6.57, 1.44, 10.15], [4.69, 7.45, 10.17], [4.69, 3.03, 10.9], [6.57, 4.66, 11.66], [6.57, 0.17, 12.54], [4.69, 1.92, 13.16], [4.69, 6.39, 14.23], [6.57, 4.65, 14.85], [6.57, 0.18, 15.72], [4.69, 7.49, 16.49], [4.69, 3.02, 17.16], [6.57, 5.93, 17.27], [6.57, 1.46, 17.95], [4.69, 8.78, 18.72], [4.69, 4.31, 19.59], [6.57, 2.56, 20.21], [6.57, 7.04, 21.28], [4.69, 8.78, 21.9], [4.69, 4.3, 22.77], [6.57, 5.94, 23.54], [6.57, 1.45, 24.22], [4.69, 7.5, 24.33], [4.69, 3.01, 25.0], [6.57, 4.65, 25.77], [6.57, 0.17, 26.64], [4.69, 1.92, 27.26], [4.69, 6.39, 28.33], [6.57, 4.65, 28.95], [6.61, 0.41, 29.57], [4.95, 7.58, 30.62], [4.77, 2.78, 31.65], [6.68, 5.69, 33.42], [6.71, 1.09, 32.1], [3.96, 7.06, 34.29], [4.92, 4.01, 33.95], [1.18, 2.12, 34.91], [0.24, 0.37, 46.84], [6.48, 2.61, 45.96], [5.23, 0.38, 45.17], [7.72, 0.38, 44.32], [6.48, 2.61, 43.39], [5.22, 0.37, 42.51], [7.73, 0.37, 41.64], [6.47, 2.61, 40.75], [5.22, 0.39, 39.89], [7.72, 0.37, 38.95], [6.47, 2.61, 38.11], [5.18, 0.37, 37.17], [7.67, 0.32, 36.35], [6.48, 2.54, 35.57], [0.24, 4.85, 46.84], [6.48, 7.09, 45.96], [5.23, 4.85, 45.17], [7.72, 4.85, 44.32], [6.48, 7.09, 43.39], [5.22, 4.85, 42.51], [7.73, 4.85, 41.64], [6.47, 7.09, 40.75], [5.23, 4.84, 39.84], [0.2, 4.86, 38.9], [6.46, 7.08, 38.08], [5.3, 4.82, 37.05], [0.24, 4.91, 36.11], [6.28, 7.14, 35.34], [3.99, 2.61, 46.84], [2.73, 4.85, 45.96], [1.47, 2.62, 45.17], [3.97, 2.61, 44.32], [2.72, 4.85, 43.39], [1.47, 2.61, 42.51], [3.97, 2.61, 41.64], [2.72, 4.85, 40.75], [1.47, 2.62, 39.87], [3.95, 2.61, 38.92], [2.7, 4.85, 38.08], [1.47, 2.64, 37.13], [3.91, 2.65, 36.26], [2.88, 5.02, 35.47], [3.99, 7.09, 46.84], [2.73, 0.37, 45.96], [1.47, 7.09, 45.17], [3.97, 7.09, 44.32], [2.72, 0.37, 43.39], [1.47, 7.09, 42.51], [3.97, 7.09, 41.64], [2.72, 0.37, 40.75], [1.44, 7.08, 39.88], [3.95, 7.1, 39.04], [2.69, 0.39, 38.1], [1.43, 7.09, 37.11], [3.94, 7.08, 36.57], [2.78, 0.24, 35.21]], "largest_force_eV_per_A": 0.035}, "notes_on_the_results": {"warnings": ["The joined cell has rearranged, moving an atom of S in Sn₂S₃ by 3.0 Å, and another search could end elsewhere.", "The crystals have begun to react or mix, and the values include that. These atoms have lost at least half of their shortest bonds to their own crystal, and are bonded to the other: 2 S of Sn₂S₃ (from Sn to Re) and 1 S of Sn₂S₃ (from Sn to Ti)."]}, "run_times": ["structure search with the learned potential PET-MAD and D3 (136 atoms): 251 s on 16 vCPUs (Intel Xeon).", "r²SCAN+rVV10 potentials and edges of a bulk crystal in our DFT code (20 atoms): 20 s on 16 vCPUs (AMD EPYC).", "HSE06 band edges of a bulk crystal in our DFT code (20 atoms): 7 s on 60 vCPUs (AMD EPYC).", "r²SCAN+rVV10 relaxation of a slab in our DFT code, 6 runs (56 to 136 atoms): 50 to 1,248 s each on 16 vCPUs (AMD EPYC, Intel Xeon).", "r²SCAN+rVV10 single point of a slab in our DFT code, 5 runs (56 to 136 atoms): 52 to 380 s each on 16 vCPUs (AMD EPYC)."]}